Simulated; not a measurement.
{"formula": "Cs3SnPS7", "space_group": "P-1", "property": "effective masses", "method": {"name": "r²SCAN+rVV10 without spin–orbit coupling or phonons, as the bare bands' conductivity masses, averaged over each edge's carriers at 300 K", "program": "The DFT code and BoltzTraP2 26.3.1", "known_error": "We have no test on bands as narrow as its holes', whose masses depend strongly on the functional, and whose real carriers often hop as small polarons, while in our tests the electrons' masses of 12 semiconductors were 8% off HSE06's."}, "notes": ["A carrier's mass is the harmonic mean over directions.", "The distance to the next band is the least at one k-point, among the states within 0.1 eV of the edge.", "A density-of-states mass gives the effective density of states at 300 K, and can lie under the conductivity mass where a band isn't parabolic.", "Coordinates of k are in the reciprocal axes of the conventional cell.", "The remaining notes are on the crystal's structure and ground state.", "The gap in r²SCAN+rVV10 is typically 20 to 30% too narrow, by our tests."], "values": {"electron_mass_mₑ": 2.0, "electron_masses_by_direction_mₑ": {"at 2° from a": 1.2, "at 11° from [1−1−1]": 2.3, "at 25° from [01−1]": 4.1}, "electron_density_of_states_mass_mₑ": 1.9, "effective_density_of_conduction_states_at_300_K_per_cm3": 6.3e+19, "conduction_bottom_at": "zone-boundary point k = (0.5, 0, −0.5)", "distance_to_the_next_conduction_band_eV": 0.26, "hole_mass_mₑ": 8.6, "hole_masses_by_direction_mₑ": {"at 6° from [01−1]": 3.9, "at 15° from [111]": 15, "at 12° from the normal to the bc plane": 36}, "hole_density_of_states_mass_mₑ": 6.5, "effective_density_of_valence_states_at_300_K_per_cm3": 4.1e+20, "valence_top_at": "zone-boundary point k = (0.5, 0.5, 0.5)", "distance_to_the_next_valence_band_eV": 0.01}, "structure": {"cell": {"a": 7.223, "b": 9.333, "c": 11.959, "alpha": 79.04, "beta": 87.58, "gamma": 69.88}, "sites": [["Cs", "2i", 0.0527, 0.462, 0.3012], ["Cs", "2i", 0.3341, 0.8841, 0.0983], ["Cs", "2i", 0.3647, 0.8106, 0.4739], ["Sn", "2i", 0.4136, 0.5911, 0.8622], ["P", "2i", 0.2149, 0.0563, 0.7216], ["S", "2i", 0.0279, 0.9207, 0.7128], ["S", "2i", 0.072, 0.776, 0.8689], ["S", "2i", 0.1453, 0.1897, 0.565], ["S", "2i", 0.1422, 0.1664, 0.8526], ["S", "2i", 0.3146, 0.4149, 0.0229], ["S", "2i", 0.4763, 0.4825, 0.6987], ["S", "2i", 0.49, 0.8941, 0.7403]], "relaxed_in": "r²SCAN+rVV10", "starting_structure": "a guess, made by putting other elements into another crystal's structure, and relaxing or resizing it with learned potentials"}, "ground_state": {"method": "r²SCAN+rVV10", "program": "dft", "energy_above_hull_meV_per_atom": 0, "magnetic_order": "none"}, "run_times": {"this_property": ["r²SCAN+rVV10 single point with band energies, 5 runs (24 atoms, 18 k-points): from 17 s (bands at 134 k-points) to 67 s (bands at 287 k-points) on 16 vCPUs, summing to 3.5 min.", "BoltzTraP2, band interpolation and Boltzmann transport (24 atoms, 9 bands, 427 irreducible k-points): 5 s on 4 vCPUs (Intel Xeon).", "Together these used 57 vCPU-minutes."]}}